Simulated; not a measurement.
{"subject": "Segregation of F to the Σ9 (114)[1-10] symmetric tilt boundary of Ir (fcc)", "series": ["Guests at the Σ9 (114)[1-10] symmetric tilt boundary of Ir (fcc), in which the guest changes", "F at the grain boundaries of Ir (fcc), in which the boundary changes", "F at the Σ9 (114)[1-10] symmetric tilt boundary of fcc metals, in which the host changes"], "method": "Plane-wave PAW r²SCAN, at a cutoff of 570 eV, with no spin–orbit coupling, zero-point energy or entropy. The periodic cell has 200 sites and one guest for every 1.25 nm² of the boundary, 10.9 Å from its images. Its size is fixed, and its second boundary, whose atoms are held, is 11.6 Å away. The learned potential PET-MAD proposed forms at the boundary from 80 starts. r²SCAN relaxed 8 of those forms, mostly the likeliest to be lowest. The perfect crystal, in a cell of 108 sites, was searched likewise. The starts had the guest both on sites and in holes, and an atom that it replaces goes to the perfect crystal. A guest beside a vacancy wasn't tried, and a large one may lie lower there. Relaxations ran to 0.015 eV/Å, looser than the program's default, on 4 k-points with a Gaussian smearing of 0.25 eV. Each energy is a single point on 21 k-points, at a smearing of 0.15 eV, with a search for lower electronic states, extrapolated to no smearing. In those the program solves a few k-points and interpolates to the rest, which isn't its default, and the search's trials take a coarser mesh. The other cells' meshes are about as dense. The other methods are such single points on r²SCAN's lowest structures, scaled to their own volume of Ir: PBEsol (510 eV, lengths × 0.9959) and RPBE (510 eV, lengths × 1.011). Neighbours are an element's atoms up to 1.25 times as far as its nearest. A segregation energy is a form's energy less that of the guest's lowest form in the perfect crystal, so a negative one means that the boundary binds it. Whether the guest would dissolve or precipitate isn't tested.", "known_errors": "In our tests on 14 cases in metals, twice the area moved the lowest segregation energy by 0.04 eV on average (6% of the mean size, and at most 0.20 eV), and the change in the work of separation by 0.05 eV on average (5% of the mean size, and at most 0.39 eV). Harder searches on other potentials found a form over 0.05 eV lower, in the bulk or at the boundary, in none of 40 random cases, and on the faces in 1 of 40.", "lab_check": "This sort missed its lab check, of segregation energies in metals. Differences between guests' enthalpies in one metal were off by 0.43 eV, or 139% of their measured size. The median of three of our higher-energy boundaries stood for a polycrystal. Ours is the lowest site's energy at 0 K, while a measurement is made hot, and averages over many sites.", "clean_boundary": {"method": "r²SCAN", "crystal": "fcc", "sigma": 9, "disorientation_deg": 38.94, "energy_J_m2": 1.63, "excess_volume_A": 0.31, "work_of_separation_J_m2": 4.76, "roomiest_hole_radius_A": 2.07, "roomiest_hole_radius_in_the_bulk_A": 1.92, "repeat_in_coincidence_cells": 1, "found_by": "A search of 18,417 trials on interatomic potentials, ranked by the learned PET-MAD, varied the grains' slide, the boundary's number of atoms and its repeat, at the crystal's composition. r²SCAN relaxed the lowest candidates, and this is the lowest of those that ended soundly, or the simplest that ties with it. Another form lies within 3% of its energy."}, "in_the_perfect_crystal": [{"form": "in place of Ir", "r²SCAN": {"site_without_the_guest": {"neighbours": "12 Ir at a mean 2.72 Å", "Voronoi_volume_A3": 14.2}, "guest_off_that_site_A": 0.55, "guest_to_neighbours_A": {"Ir": [2.35, 2.35, 2.35, 2.79, 2.79, 2.79, 2.79, 2.79, 2.79]}, "guest_Voronoi_volume_A3": 14.2, "largest_move_of_the_host_A": 0.06, "guest_Bader_charge_e": -0.66}}], "at_the_boundary": [{"form": "in place of Ir, 1.5 Å from the plane (the roomiest site)", "such_places_per_nm2": 3.19, "r²SCAN": {"site_without_the_guest": {"neighbours": "11 Ir at a mean 2.76 Å", "Voronoi_volume_A3": 15.8}, "guest_off_that_site_A": 0.84, "guest_to_neighbours_A": {"Ir": [2.06, 2.48]}, "guest_Voronoi_volume_A3": 16.2, "largest_move_of_the_host_A": 0.09, "guest_Bader_charge_e": -0.65, "segregation_energy_eV": -1.67}}, {"form": "in place of Ir, 1.1 Å from the plane", "such_places_per_nm2": 3.19, "r²SCAN": {"site_without_the_guest": {"neighbours": "11 Ir at a mean 2.68 Å", "Voronoi_volume_A3": 14.3}, "guest_off_that_site_A": 0.99, "guest_to_neighbours_A": {"Ir": [2.17, 2.19, 2.19]}, "guest_Voronoi_volume_A3": 15.2, "largest_move_of_the_host_A": 0.13, "guest_Bader_charge_e": -0.66, "segregation_energy_eV": -1.59}}, {"form": "in place of Ir, 2.6 Å from the plane", "such_places_per_nm2": 3.19, "r²SCAN": {"site_without_the_guest": {"neighbours": "11 Ir at a mean 2.71 Å", "Voronoi_volume_A3": 14.7}, "guest_off_that_site_A": 0.93, "guest_to_neighbours_A": {"Ir": [2.06, 2.12]}, "guest_Voronoi_volume_A3": 15.7, "largest_move_of_the_host_A": 0.25, "guest_Bader_charge_e": -0.65, "segregation_energy_eV": -1.55}}, {"form": "in place of Ir, 1.1 Å from the plane", "such_places_per_nm2": 3.19, "r²SCAN": {"site_without_the_guest": {"neighbours": "11 Ir at a mean 2.71 Å", "Voronoi_volume_A3": 14.6}, "guest_off_that_site_A": 0.83, "guest_to_neighbours_A": {"Ir": [2.05, 2.08]}, "guest_Voronoi_volume_A3": 15.2, "largest_move_of_the_host_A": 0.21, "guest_Bader_charge_e": -0.65, "segregation_energy_eV": -1.49}}, {"form": "in place of Ir, 0.2 Å from the plane", "such_places_per_nm2": 3.19, "r²SCAN": {"site_without_the_guest": {"neighbours": "11 Ir at a mean 2.72 Å", "Voronoi_volume_A3": 15.0}, "guest_off_that_site_A": 0.72, "guest_to_neighbours_A": {"Ir": [2.14, 2.14]}, "guest_Voronoi_volume_A3": 15.3, "largest_move_of_the_host_A": 0.1, "guest_Bader_charge_e": -0.66, "segregation_energy_eV": -1.41}}, {"form": "in place of Ir, 2.5 Å from the plane", "such_places_per_nm2": 3.19, "r²SCAN": {"site_without_the_guest": {"neighbours": "11 Ir at a mean 2.68 Å", "Voronoi_volume_A3": 14.2}, "guest_off_that_site_A": 0.79, "guest_to_neighbours_A": {"Ir": [2.08, 2.27, 2.54, 2.54]}, "guest_Voronoi_volume_A3": 14.7, "largest_move_of_the_host_A": 0.22, "guest_Bader_charge_e": -0.66, "segregation_energy_eV": -1.3}}, {"form": "in place of Ir, 4.3 Å from the plane (the tightest site)", "such_places_per_nm2": 3.19, "r²SCAN": {"site_without_the_guest": {"neighbours": "12 Ir at a mean 2.71 Å", "Voronoi_volume_A3": 14.1}, "guest_off_that_site_A": 0.77, "guest_to_neighbours_A": {"Ir": [2.15, 2.25, 2.26]}, "guest_Voronoi_volume_A3": 14.3, "largest_move_of_the_host_A": 0.17, "guest_Bader_charge_e": -0.66, "segregation_energy_eV": -0.5}}], "lowest_form": {"segregation_energy_eV": {"r²SCAN": -1.67, "PBEsol": -1.57, "RPBE": -1.54}, "agreement": "The methods agree on the sign. In r²SCAN, PBEsol and RPBE the boundary binds the guest. They span 0.13 eV, or 8% of the largest."}, "cohesion": {"method": "The cell is parted at the weakest cut that was found for the clean boundary (others may be as weak) by 13 Å of vacuum, with a dipole correction, and relaxed. The change in the work of separation is the guest's energy on the faces less that in its lowest form at the boundary (Rice and Wang's measure), so a positive one strengthens it and a negative one embrittles it. This is ideal brittle parting, with no plasticity, and it matters only as far as the guest gathers there. r²SCAN relaxed 5 of the potential's forms on the faces.", "lab_check": "This sort passed its lab check, of the sign of a guest's effect on cohesion in metals. Most of those measurements are loose, and the size of the change is unchecked.", "doubts": ["Some of these results are doubtful; see the notes after them."], "with_the_guest_in_its_lowest_form_on_or_just_under_either_face": {"form": "added, 1.7 Å beyond the outermost plane of a face", "r²SCAN": {"guest_to_neighbours_A": {"Ir": [2.14, 2.15]}, "largest_move_of_the_host_A": 0.05, "guest_Bader_charge_e": -0.62, "change_in_work_function_eV": 0.27, "segregation_energy_eV": -4.78}, "change_in_work_of_separation_eV_per_guest": {"r²SCAN": -3.11, "PBEsol": -3.36, "RPBE": -3.15}, "at_this_coverage": {"r²SCAN": {"J_m2": -0.4, "percent_of_the_clean_work": -8.3}}, "agreement": "The methods agree on the sign. In r²SCAN, PBEsol and RPBE it lowers the work of separation of the boundary. They span 0.25 eV, or 7% of the largest."}, "with_the_guest_left_where_that_cut_finds_it": {"form": "1.7 Å beyond the outermost plane of a face, with one Ir site left empty on the other face", "r²SCAN": {"site_without_the_guest": {"neighbours": "10 Ir at a mean 2.75 Å"}, "guest_to_neighbours_A": {"Ir": [2.15, 2.15]}, "largest_move_of_the_host_A": 0.09, "guest_Bader_charge_e": -0.62, "change_in_work_function_eV": 0.27, "segregation_energy_eV": -2.88}, "change_in_work_of_separation_eV_per_guest": {"r²SCAN": -1.21, "PBEsol": -1.25, "RPBE": -1.42}, "at_this_coverage": {"r²SCAN": {"J_m2": -0.15, "percent_of_the_clean_work": -3.2}}, "agreement": "The methods agree on the sign. In r²SCAN, PBEsol and RPBE it lowers the work of this parting, which isn't the easiest. They span 0.21 eV, or 15% of the largest."}, "notes_on_the_results": {"doubts": ["The parted cell's thin grains or its second boundary changed as it relaxed. "]}}, "structure": {"about": "The lowest form at the boundary, relaxed in r²SCAN, in Å, from the guest outwards. The boundary is normal to z.", "cell": [[10.875, 0.0, 0.0], [5.438, 11.535, 0.0], [0.0, 0.0, 23.283]], "atoms": "F 0.00 0.00 0.00; Ir 0.00 2.06 -0.11; Ir 0.00 -0.85 2.33; Ir -2.73 -0.53 -0.66; Ir 2.73 -0.54 -0.66; Ir 1.37 1.54 2.07; Ir -1.37 1.54 2.08; Ir -1.36 -2.52 0.70; Ir 1.36 -2.52 0.70; Ir -1.38 1.36 -2.25; Ir 1.38 1.36 -2.25; Ir -2.71 2.10 -0.10; Ir 2.71 2.10 -0.10; Ir 0.00 -3.06 -1.56; Ir -1.35 -1.16 -2.93; Ir 1.35 -1.16 -2.93; Ir -2.70 -0.83 2.27; Ir 2.70 -0.83 2.27; Ir -2.69 -3.09 -1.57; Ir 2.69 -3.09 -1.57; Ir -1.36 3.95 -1.47; Ir 1.36 3.95 -1.47; Ir 0.00 1.22 4.26; Ir 0.00 0.74 -4.47; Ir -1.36 4.21 1.07; Ir 1.36 4.21 1.07; Ir -1.36 -3.14 3.36; Ir 1.36 -3.14 3.36; Ir -4.08 1.47 2.05; Ir 4.08 1.47 2.05; Ir -4.08 -2.46 0.68; Ir 4.08 -2.46 0.68; Ir 4.08 1.33 -2.21; Ir -4.08 1.33 -2.21; Ir 0.00 3.28 -3.65; Ir 0.00 3.69 3.25; Ir 0.00 -1.33 4.90; Ir -4.07 -1.18 -2.96; Ir 4.07 -1.18 -2.96; Ir 2.72 1.22 4.26; Ir -2.72 1.22 4.26; Ir 1.36 -5.03 -0.27; Ir -1.36 -5.03 -0.27; Ir -2.72 0.75 -4.49; Ir 2.72 0.75 -4.49; Ir 0.00 -1.77 -5.20; Ir -5.43 -0.53 -0.65; Ir -1.36 -3.70 -3.88; Ir 1.36 -3.70 -3.88; Ir 0.00 -5.18 2.09; Ir 2.72 3.29 -3.65; Ir -2.72 3.29 -3.65; Ir -2.72 3.70 3.25; Ir 2.72 3.70 3.25; Ir -2.72 -1.33 4.92; Ir 2.72 -1.33 4.92; Ir 5.44 2.11 -0.09; Ir 4.08 3.95 -1.47; Ir -5.44 -0.84 2.30; Ir 4.08 4.22 1.08; Ir -4.08 -3.12 3.33; Ir -2.72 -1.77 -5.21; Ir 2.72 -1.77 -5.21; Ir 0.00 -5.62 -2.59; Ir -2.73 -5.22 2.11; Ir 2.73 -5.22 2.11; Ir -5.44 -3.11 -1.58; Ir -4.08 -5.02 -0.26; Ir -1.36 3.15 5.50; Ir 1.36 3.15 5.50; Ir -1.36 0.54 6.43; Ir 1.36 0.54 6.43; Ir -1.36 2.66 -5.93; Ir 1.36 2.66 -5.93; Ir -4.07 -3.71 -3.89; Ir -2.72 -5.63 -2.60; Ir 2.72 -5.63 -2.60; Ir 1.36 0.10 -6.71; Ir -1.36 0.10 -6.72; Ir 0.00 -3.88 5.73; Ir 5.44 1.22 4.26; Ir 5.44 0.75 -4.48; Ir -1.36 5.23 -4.90; Ir 1.36 5.23 -4.90; Ir 5.44 3.29 -3.64; Ir 5.44 3.68 3.24; Ir -1.36 5.74 4.43; Ir 1.36 5.74 4.43; Ir -2.72 -3.88 5.72; Ir 2.72 -3.88 5.72; Ir -5.44 -1.33 4.92; Ir 0.00 -4.37 -6.13; Ir 4.08 3.15 5.50; Ir -1.36 -1.98 7.16; Ir 1.36 -1.98 7.16; Ir 4.08 0.54 6.43; Ir -4.08 0.54 6.43; Ir -4.08 2.66 -5.93; Ir 4.08 2.66 -5.93; Ir -5.44 -1.77 -5.21; Ir -5.44 -5.20 2.10; Ir 4.08 0.10 -6.72; Ir -4.08 0.10 -6.72; Ir -1.36 -2.45 -7.38; Ir 1.36 -2.45 -7.38; Ir 6.80 3.95 -1.47; Ir -2.71 -4.38 -6.14; Ir 2.71 -4.38 -6.14; Ir 6.79 4.22 1.08; Ir 0.00 2.48 7.75; Ir -6.79 -3.12 3.33; Ir 4.08 5.22 -4.89; Ir -5.44 -5.63 -2.61; Ir 4.08 5.74 4.42; Ir 0.00 5.08 6.75; Ir -6.80 -5.02 -0.27; Ir -4.08 -1.98 7.16; Ir 4.08 -1.98 7.16; Ir 0.00 1.88 -8.32; Ir 0.00 4.58 -7.22; Ir -2.72 2.48 7.75; Ir 2.72 2.48 7.75; Ir -6.80 -3.71 -3.89; Ir 0.00 -0.05 8.68; Ir -4.07 -2.45 -7.37; Ir 4.07 -2.45 -7.37; Ir -5.44 -3.89 5.72; Ir -2.72 5.08 6.75; Ir 2.72 5.08 6.74; Ir -2.72 1.88 -8.32; Ir 2.72 1.88 -8.32; Ir -2.72 4.58 -7.22; Ir 2.72 4.58 -7.22; Ir -2.72 -0.05 8.68; Ir 2.72 -0.05 8.68; Ir 1.36 -4.51 8.00; Ir -1.36 -4.51 8.00; Ir 6.80 3.15 5.50; Ir -5.44 -4.38 -6.14; Ir -1.36 -0.39 -9.32; Ir 1.36 -0.39 -9.32; Ir 0.00 -2.57 9.44; Ir 5.44 2.48 7.75; Ir 1.36 -4.91 -8.40; Ir -1.36 -4.91 -8.40; Ir 6.80 5.22 -4.89; Ir 6.80 5.74 4.42; Ir 0.00 -2.69 -9.59; Ir 5.44 5.07 6.74; Ir -4.08 -4.51 8.00; Ir 5.44 1.88 -8.32; Ir 5.44 4.58 -7.22; Ir -1.36 4.40 9.03; Ir 1.36 4.40 9.03; Ir -2.72 -2.57 9.44; Ir 2.72 -2.57 9.44; Ir 4.08 -0.39 -9.32; Ir -4.08 -0.39 -9.32; Ir -5.44 -0.05 8.68; Ir 1.36 1.88 10.06; Ir -1.36 1.88 10.06; Ir -2.72 -2.69 -9.59; Ir 2.72 -2.69 -9.59; Ir -1.36 3.96 -9.53; Ir 1.36 3.96 -9.53; Ir -4.08 -4.91 -8.40; Ir 4.08 4.40 9.03; Ir 4.08 1.88 10.06; Ir -4.08 1.88 10.06; Ir 0.00 1.21 -10.98; Ir -1.36 -0.71 10.98; Ir 1.36 -0.71 10.98; Ir 4.08 3.96 -9.53; Ir -5.44 -2.57 9.44; Ir -5.44 -2.69 -9.59; Ir -2.72 1.21 -10.98; Ir 2.72 1.21 -10.98; Ir 0.00 -5.19 10.18; Ir -6.80 -4.51 8.00; Ir 4.08 -0.71 10.98; Ir -4.08 -0.71 10.98; Ir 2.72 -5.19 10.18; Ir -2.72 -5.19 10.18; Ir -6.80 -4.91 -8.40; Ir 0.00 -5.46 -10.56; Ir 0.00 3.79 11.38; Ir 1.36 -3.34 11.56; Ir -1.36 -3.34 11.56; Ir 6.80 4.40 9.03; Ir -2.72 -5.46 -10.56; Ir 2.72 -5.46 -10.56; Ir -2.72 3.79 11.38; Ir 2.72 3.79 11.38; Ir 5.44 1.21 -10.98; Ir 6.80 3.96 -9.53; Ir -5.44 -5.20 10.18; Ir -4.08 -3.34 11.56; Ir -5.44 -5.46 -10.56; Ir 5.44 3.79 11.38; Ir -6.80 -3.34 11.56"}, "run_times": ["relaxations with the learned potential PET-MAD, which propose the guest's sites, 3 runs (108 to 200 atoms): 100 to 554 s each on 16 vCPUs (AMD EPYC, Intel Xeon).", "r²SCAN relaxation, 5 runs (108 to 109 atoms): 135 to 604 s each on 8 vCPUs (AMD EPYC).", "r²SCAN single point, with a search for lower electronic states, in the DFT code (108 atoms): 302 s on 16 vCPUs (AMD EPYC).", "r²SCAN single point, with a search for lower electronic states, in the DFT code (108 atoms): 50 s on one H100.", "PBEsol stresses of the perfect crystal, for its lattice, in the DFT code (1 atoms): 5 s on 16 vCPUs (AMD EPYC).", "PBEsol single point, with a search for lower electronic states, in the DFT code, 7 runs (108 to 201 atoms): 22 to 61 s each on one H200.", "RPBE stresses of the perfect crystal, for its lattice, in the DFT code (1 atoms): 5 s on 16 vCPUs (AMD EPYC).", "RPBE single point, with a search for lower electronic states, in the DFT code, 6 runs (108 to 201 atoms): 25 to 71 s each on one H200.", "RPBE single point, with a search for lower electronic states, in the DFT code (108 atoms): 30 s on one H100.", "r²SCAN relaxation, 8 runs (200 to 201 atoms): 14 to 30 s each on one H200.", "r²SCAN relaxation, 9 runs (200 to 201 atoms): 398 to 1,120 s each on 16 vCPUs (AMD EPYC, Intel Xeon).", "r²SCAN single point, with a search for lower electronic states, in the DFT code, 12 runs (200 to 201 atoms): 70 to 138 s each on one H200."]}